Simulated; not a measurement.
{"formula": "FrRbVSe3", "space_group": "C2/m", "property": "effective masses", "method": {"name": "r²SCAN+rVV10 without spin–orbit coupling or phonons, as the bare bands' conductivity masses, averaged over each edge's carriers at 300 K", "program": "The DFT code and BoltzTraP2 26.3.1"}, "notes": ["A carrier's mass is the harmonic mean over directions.", "The distance to the next band is the least at one k-point, among the states within 0.1 eV of the edge.", "The masses are averaged over magnetic domains.", "The moments are held in their order, which a real crystal may have lost at 300 K. Another order, even of nearly the same energy, can halve or double a heavy mass.", "Values are capped at 50 mₑ. A heavier mass is only rough, and the interpolation's noise can make it far too light.", "The remaining notes are on the crystal's structure and ground state.", "Nearly all the compounds of Fr from which the hull is built are copies of like elements' compounds, so a missing competing phase is likelier than usual.", "Without a U, the gap in r²SCAN+rVV10 of a compound with moments on an open d shell can be several times too narrow.", "r²SCAN+rVV10 can choose the wrong magnetic order, or give one to a crystal that really has none."], "caution": "Some of these results are doubtful; see the notes after them.", "structure": {"cell": {"a": 14.092, "b": 7.351, "c": 10.267, "beta": 126.91}, "sites": [["Fr", "4i", 0.2062, 0, 0.8227], ["Rb", "4i", 0.4176, 0, 0.6478], ["V", "4i", 0.1106, 0, 0.1716], ["Se", "4g", 0, 0.2515, 0], ["Se", "4i", 0.1125, 0, 0.3939], ["Se", "4i", 0.298, 0, 0.2425]], "relaxed_in": "r²SCAN+rVV10", "starting_structure": "a guess, made by putting other elements into another crystal's structure, with its cell estimated from like compounds, by learned potentials and a fit to DFT's volumes"}, "values": {"electron_mass_mₑ": 4.7, "electron_masses_by_direction_mₑ": {"at 17° from the normal to the bc plane": 2.5, "at 17° from c": 6.8, "along b": 12}, "electron_density_of_states_mass_mₑ": 3.7, "effective_density_of_conduction_states_at_300_K_per_cm3": 1.8e+20, "distance_to_the_next_conduction_band_of_its_spin_eV": 0.02, "hole_mass_mₑ": 7.1, "hole_masses_by_direction_mₑ": {"along b": 2.6, "at 4° from c": 37, "at 4° from the normal to the bc plane": "over 50"}, "hole_density_of_states_mass_mₑ": 8.4, "effective_density_of_valence_states_at_300_K_per_cm3": 6.1e+20, "distance_to_the_next_valence_band_of_its_spin_eV": 0.0}, "ground_state": {"method": "r²SCAN+rVV10", "program": "dft", "energy_above_hull_meV_per_atom": 9, "magnetic_order": "antiferromagnetic"}, "notes_on_the_results": {"notes": ["Holes: 2.59 mₑ along b, 36.8 at 4° from c and 130 at 4° from the normal to the bc plane, with a harmonic mean of 7.14. Their density-of-states mass, with all bands and valleys, is 8.36 mₑ. At the edge's own wavevector, the next band of its spin lies 0.17 eV lower. Among the states within 0.1 eV of the edge, that vertical distance falls to zero.", "The gap of these bands, 0.85 eV, is well under HSE06's, 2.27, but HSE06 can overstate the gaps of such compounds, so either may be the nearer.", "The magnetic cell is twice as large as the crystal's primitive cell. That folds the bands, so the next band can be the same one, brought from another wavevector."], "on_the_method": {"known_error": "We have no test on magnets or on bands as narrow as its electrons' and holes', whose masses depend strongly on the functional, and whose real carriers often hop as small polarons."}}, "run_times": {"this_property": ["r²SCAN+rVV10 single point with band energies, 5 runs (24 atoms, 64 k-points, spin-polarised): from 5.8 min (bands at 264 k-points) to 32 min (bands at 320 k-points) on 16 vCPUs, summing to 81 min.", "BoltzTraP2, band interpolation and Boltzmann transport (24 atoms, 12 bands, 550 irreducible k-points): 4 s on 4 vCPUs (AMD EPYC).", "Together these used 22 vCPU-hours."]}}